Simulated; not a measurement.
{"property": "local vibrational modes of a defect", "host": "bixbyite In₂O₃", "formula": "In2O3", "defect": "an interstitial O paired with an interstitial O", "symbol": "O_i–O_i", "charge": "0", "space_group_of_the_host": "Ia-3", "series": ["Local modes of an interstitial O paired with another defect, in bixbyite In₂O₃", "Local modes of O_i–O_i in bixbyite In₂O₃, by charge", "Local modes of O_i–O_i(0) across hosts"], "method": "Every value is calculated by DFT, and not measured, in the plane-wave PAW program VASP 6.6.1, and is in the meta-GGA r²SCAN unless it's under another method's name. The cell has 80 sites, on the lattice of r²SCAN in our DFT code, with one mean-value k-point, a cutoff of 500 eV and the PAW files In_d and O_GW_new. Each run began with a rough one in PBEsol. The form and spin that it starts from were the lowest at this charge in HSE06, in a search of many sites, shapes and spins in our DFT code, on an earlier build, in which this charge is stable for some Fermi levels. That leaves out states whose carrier spreads into the host's bands. Such a search misses a lower form in about 4% of cases. r²SCAN relaxed that start, and moved each light atom (O#1 and O#2) by ±0.02 Å along three axes. The other force constants began as the perfect supercell's in r²SCAN, with guessed springs for new bonds. Those that a local mode needs were then calculated, by further moves along it, until at least 95% of it lay along calculated moves. That analysis is by our own code. To compare methods, the screened hybrid HSE06 and the GGAs PBEsol and RPBE were each set to relax the defect in that cell, and to move it there along the highest of those modes, up to three (only the highest of a degenerate set), allowing for a small change in their shape. All keep that one lattice. Each method's own would change its values. There is no dispersion term, spin–orbit coupling, temperature or zero-point expansion of the lattice.", "lab_check": "For modes of heavier atoms, r²SCAN passed a check against 45 measured lines in semiconductors, with none in an oxide. It found no mode for one. Its harmonic values of the rest were 2.0% off on average and 9% at worst, and its changes between defects in one host were 8% off, with the right sign in 269 of the 270 that were over 3%. HSE06 was about 2% off, and PBEsol and RPBE 3 to 4% too low. Over both H and heavier atoms, 45 isotope shifts were 4.6% off. Most of the measured lines were read in abstracts, reviews and tables, and no mode in a gap of the host's bands was among them.", "known_error": "In 95 defects in oxides, nitrides and other crystals with wide gaps, a cell of about twice this size changed local modes by 0.5% on average and 2.6% at most, but for one that relaxed otherwise. A 2×2×2 k-mesh changed those of about 120 defects by 0.2% on average and 3% at most. Harder PAW files at 950 eV changed 115 defects' modes by 0.5% on average and 7% at most. Moving every atom changed three defects' by at most 0.2%. A mode near a band's edge can count as local in one cell and not in another, and one can be missed if it's weakly localised, above all in a gap, or if it lies mostly on a displaced neighbour. Under 1,000 cm⁻¹ HSE06's values, which come from its forces, are now and then rough. ", "definitions": "A local mode here lies outside the perfect crystal's phonon bands (over 1% above their top, or in a gap and 2.5% clear of them), and has at least 30% of its kinetic energy on the light atoms and their neighbours. The defect's other atoms may have modes of their own, which are given apart, and only where they were calculated and lie over 2% above the bands. The point group is that of the atoms within about 3 Å of the defect, to 0.05 Å. Modes that it makes degenerate are given as one, at their mean, since the cell's shape and its k-points can split them, and can lower the point group too. Wavenumbers are harmonic unless they're called anharmonic, and are for each element's commonest isotope. Whether a mode shows in infrared absorption or Raman scattering isn't calculated. A light atom's force constants and own wavenumbers are with every other atom held, along its three principal axes, and aren't lines of a spectrum. Its quartiles are those of the wavenumbers among which its kinetic energy along that axis is shared once all atoms move. Inside the host's bands these are rough, since they rest mostly on the perfect crystal's force constants, and are no sharp lines. A small v is a vacancy.", "notes": ["The perfect host's force constants were calculated with the PAW file In_d_GW in place of In_d."], "structure_in_r²SCAN": {"shape": "One O lies between the sites, with 1 O at 1.49 Å and 2 In at 2.09 to 2.18 Å. One O lies 0.97 Å from a 4-fold site of O, with 1 O at 1.49 Å and 2 In at 2.09 to 2.15 Å. Those two atoms are 2.80 Å apart. Of the host's other atoms, these have drawn apart: In–O from 2.21 to 2.99 Å and In–O from 2.21 to 3.01 Å.", "point_group": "C1", "atoms_Å": {"O#1": "0.000 0.000 0.000", "O#2": "2.374 -1.125 -0.976", "O#3": "-0.728 -1.284 -0.168", "O#4": "2.114 -1.780 0.335", "In#5": "3.891 0.314 -0.904", "In#6": "1.369 -0.076 1.581", "In#7": "0.738 -2.487 -1.291", "In#8": "-1.401 0.227 -1.651"}, "largest_force_left_eV/Å": 0.007}, "electrons_in_r²SCAN": {"net_spin_μB": 0, "least_gap_within_one_spin_at_the_k_point_eV": 2.06, "energies_of_other_net_spins_above_it_unrelaxed_eV": {"2 μB": 2.35}}, "top_of_the_host's_phonon_bands_in_r²SCAN": "628 cm⁻¹, from the force constants of a perfect cell of 160 sites. Those lack the long-range field of the longest longitudinal optical waves, which may lie higher, or in a gap. Without that field a gap among the optical bands can also close, and a mode in it then isn't listed.", "local_modes": [{"r²SCAN_wavenumber_cm⁻¹": 925, "degeneracy": 1, "lies": "47% above the host's phonon bands", "motion": "It mainly stretches O#3–O#1.", "shares_of_its_kinetic_energy": {"O#3": 0.51, "O#1": 0.47}, "moves_for_a_longest_of_1": {"O#1": "0.56 0.74 0.28", "O#2": "-0.04 -0.06 0.10", "O#3": "-0.40 -0.92 0.03", "O#4": "-0.01 0.05 -0.11"}, "changes_of_bonds_with_those_moves": {"O#1–O#3": 1.93, "O#1–In#6": -0.57, "O#1–In#8": 0.51, "O#2–O#4": -0.24}, "direction_of_O#1's_move": "19° from a ⟨110⟩ direction", "isotopes_in_r²SCAN": [{"change": "¹⁸O in place of ¹⁶O at O#1 and O#2", "wavenumber_cm⁻¹": 900, "shift_cm⁻¹": -24.8}, {"change": "¹⁸O in place of ¹⁶O at O#3", "wavenumber_cm⁻¹": 898, "shift_cm⁻¹": -26.6}], "by_method_cm⁻¹": {"r²SCAN": 925, "HSE06": 1008, "PBEsol": 915, "RPBE": 891}, "methods'_range_as_%_of_their_mean": 12.5}, {"r²SCAN_wavenumber_cm⁻¹": 920, "degeneracy": 1, "lies": "47% above the host's phonon bands", "motion": "It mainly stretches O#4–O#2.", "shares_of_its_kinetic_energy": {"O#4": 0.5, "O#2": 0.48}, "moves_for_a_longest_of_1": {"O#1": "0.07 0.10 0.03", "O#2": "0.32 0.53 -0.77", "O#3": "-0.06 -0.11 0.01", "O#4": "-0.02 -0.36 0.93"}, "changes_of_bonds_with_those_moves": {"O#1–O#3": 0.24, "O#2–O#4": 1.95, "O#2–In#5": -0.59, "O#2–In#7": 0.49}, "direction_of_O#2's_move": "18° from a ⟨111⟩ direction", "isotopes_in_r²SCAN": [{"change": "¹⁸O in place of ¹⁶O at O#1 and O#2", "wavenumber_cm⁻¹": 895, "shift_cm⁻¹": -25.2}, {"change": "¹⁸O in place of ¹⁶O at O#4", "wavenumber_cm⁻¹": 894, "shift_cm⁻¹": -25.9}], "by_method_cm⁻¹": {"r²SCAN": 920, "HSE06": 1005, "PBEsol": 910, "RPBE": 886}, "methods'_range_as_%_of_their_mean": 12.8}], "light_atoms_in_r²SCAN": [{"atom": "O#1", "neighbours_Å": {"O#3": 1.486, "In#6": 2.093, "In#8": 2.177}, "principal_axes": [{"axis": "-0.66 -0.61 -0.44", "force_constant_eV/Å²": 28.0, "own_wavenumber_cm⁻¹": 689, "quartiles_cm⁻¹": [230, 600, 920]}, {"axis": "0.33 -0.76 0.56", "force_constant_eV/Å²": 15.0, "own_wavenumber_cm⁻¹": 505, "quartiles_cm⁻¹": [330, 540, 590]}, {"axis": "0.68 -0.22 -0.70", "force_constant_eV/Å²": 2.87, "own_wavenumber_cm⁻¹": 221, "quartiles_cm⁻¹": [140, 210, 240]}]}, {"atom": "O#2", "neighbours_Å": {"O#4": 1.488, "In#5": 2.092, "In#7": 2.152}, "principal_axes": [{"axis": "-0.47 -0.63 0.62", "force_constant_eV/Å²": 27.9, "own_wavenumber_cm⁻¹": 688, "quartiles_cm⁻¹": [230, 610, 920]}, {"axis": "0.51 0.38 0.77", "force_constant_eV/Å²": 15.4, "own_wavenumber_cm⁻¹": 512, "quartiles_cm⁻¹": [330, 550, 600]}, {"axis": "0.72 -0.68 -0.14", "force_constant_eV/Å²": 2.77, "own_wavenumber_cm⁻¹": 217, "quartiles_cm⁻¹": [140, 200, 240]}]}], "bonds_by_method_Å": {"O#1–O#3": {"r²SCAN": 1.486, "HSE06": 1.452, "PBEsol": 1.476, "RPBE": 1.496}, "O#2–O#4": {"r²SCAN": 1.488, "HSE06": 1.454, "PBEsol": 1.48, "RPBE": 1.499}}, "host_crystal": {"primitive_cell_Å": ["5.0785 5.0785 5.0785", "5.0785 -5.0785 -5.0785", "-5.0785 5.0785 -5.0785"], "supercell_matrices": {"80 sites": [[1, 0, 1], [0, 1, 1], [-1, -1, 0]]}}, "run_times": ["r²SCAN relaxation, force constants and local modes, in VASP, in the small cell (82 atoms): 2,964 s on 16 vCPUs (AMD EPYC).", "HSE06 relaxation and displacements, in VASP, in the small cell (82 atoms): 2,483 s on 32 vCPUs (AMD EPYC).", "PBEsol relaxation and displacements, in VASP, in the small cell (82 atoms): 347 s on 16 vCPUs (AMD EPYC).", "RPBE relaxation and displacements, in VASP, in the small cell (82 atoms): 584 s on 16 vCPUs (AMD EPYC).", "r²SCAN single point at another spin, in VASP, in the small cell (82 atoms): 250 s on 16 vCPUs (AMD EPYC)."]}